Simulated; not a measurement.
{"formula": "Ra3HgGe2O8", "space_group": "P-3m1", "property": "effective masses", "method": {"name": "r²SCAN without spin–orbit coupling or phonons, as the bare bands' conductivity masses, averaged over each edge's carriers at 300 K", "program": "The DFT code and BoltzTraP2 26.3.1", "known_error": "In our tests against HSE06 with spin–orbit coupling, r²SCAN's mean masses were 8% off for the electrons of 12 semiconductors and 13% off for the holes of nine, which were mostly too light."}, "notes": ["A carrier's mass is the harmonic mean over directions.", "The distance to the next band is the least at one k-point, among the states within 0.1 eV of the edge.", "Spin–orbit coupling on its heavy atoms can change the masses markedly.", "The remaining notes are on the crystal's structure and ground state.", "Nearly all the compounds of Ra from which the hull is built are copies of like elements' compounds, so a missing competing phase is likelier than usual.", "The gap in r²SCAN is typically 20 to 30% too narrow, by our tests."], "structure": {"cell": {"a": 5.968, "c": 7.722}, "sites": [["Ra", "1a", 0, 0, 0], ["Ra", "2d", "1/3", "2/3", 0.3371], ["Hg", "1b", 0, 0, 0.5], ["Ge", "2d", "1/3", "2/3", 0.7853], ["O", "2d", "1/3", "2/3", 0.0081], ["O", "6i", 0.1745, 0.8255, 0.6979]], "relaxed_in": "r²SCAN", "starting_structure": "a guess, made by putting other elements into a known structure and scaling its cell"}, "values": {"electron_mass_mₑ": 0.37, "electron_masses_by_direction_mₑ": {"in the ab plane": 0.34, "along c": 0.44}, "electron_density_of_states_mass_mₑ": 0.36, "effective_density_of_conduction_states_at_300_K_per_cm3": 5.5e+18, "conduction_bottom_at": "Γ", "distance_to_the_next_conduction_band_eV": 3.29, "hole_mass_mₑ": 2.3, "hole_masses_by_direction_mₑ": {"in the ab plane": 2.1, "along c": 2.5}, "hole_density_of_states_mass_mₑ": 9.9, "effective_density_of_valence_states_at_300_K_per_cm3": 7.9e+20, "valence_top_at": "A", "distance_to_the_next_valence_band_eV": 0.0}, "ground_state": {"method": "r²SCAN", "program": "dft", "energy_above_hull_meV_per_atom": 46, "magnetic_order": "none"}, "notes_on_the_results": {"notes": ["Two bands meet at the valence top, to within 5 meV."]}, "run_times": {"this_property": ["r²SCAN single point with band energies, 2 runs (14 atoms, 36 k-points): 8 s (bands at 1 k-point) and 33 s (bands at 38 k-points) on 4 vCPUs (Intel Xeon).", "r²SCAN single point with band energies, 5 runs (14 atoms, 36 k-points): from 8 s (bands at 93 k-points) to 46 s (bands at 320 k-points) on 16 vCPUs, summing to 2.3 min.", "BoltzTraP2, band interpolation and Boltzmann transport (14 atoms, 9 bands, 575 irreducible k-points): 27 s on 4 vCPUs (AMD EPYC).", "Together these used 42 vCPU-minutes."]}}